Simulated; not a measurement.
{"material": "amorphous Si₈₉Y₁₁ oxide", "family": "silicate, aluminate and oxynitride glasses", "design": {"Al": 0, "Mg": 0, "Sr": 0, "La": 0, "Y": 11, "Sc": 0, "Ta": 0, "Ti": 0, "nitrogen": 0}, "nominal_atomic_percent": {"Si": 30.22, "Y": 3.73, "O": 66.04}, "method": "One small cell of this glass, which a learned potential quenched from the melt. r²SCAN in the DFT code relaxed the atoms without spin, in a cell whose volume the potential had set, and HSE06 was run on the result. A gap lies between a cell's highest filled and lowest empty levels at Γ, so tail and defect states count. The formation energy is from the elements' crystals and O₂ and N₂ molecules, with no correction. The quench is many orders of magnitude faster than any real melt's, and the glass has no hydrogen or pores, so a deposited film may be denser or lighter. This composition may crystallise or unmix when it is really melted.", "check_against_measurements": "None of these values has been checked against measurements.", "atoms_in_the_cell": {"O": 53, "Si": 25, "Y": 2}, "shows_crystalline_order": false, "formation_energy_ev_per_atom": -2.968, "r2scan_gap_ev": 5.237, "hse06_gap_ev": 6.331, "relaxation": {"converged": true, "steps": 11, "energy_change_ev": -0.111, "largest_force_left_ev_per_angstrom": 0.032}, "structure_from_the_learned_potential": {"cubic_cell_side_angstrom": 10.633, "positions_angstrom": {"O": [[0.022, 0.737, 7.766], [10.044, 0.208, 5.253], [0.469, 9.532, 0.334], [8.666, 10.308, 0.663], [6.796, 5.705, 1.438], [2.043, 9.33, 8.758], [6.325, 6.993, 3.622], [8.613, 7.031, 6.737], [0.656, 5.78, 9.87], [3.391, 2.419, 9.903], [8.719, 9.598, 7.174], [5.337, 3.244, 1.47], [5.593, 1.783, 6.872], [2.542, 6.396, 4.148], [9.492, 3.973, 9.145], [2.336, 7.741, 0.196], [7.361, 8.391, 1.846], [0.354, 7.745, 7.64], [1.46, 3.545, 8.646], [7.69, 3.557, 2.55], [3.582, 1.093, 3.074], [6.531, 8.009, 7.662], [7.293, 3.719, 10.475], [7.062, 2.919, 5.112], [7.708, 5.935, 9.065], [7.222, 3.655, 7.782], [5.244, 6.607, 9.35], [6.042, 10.458, 0.586], [2.652, 3.804, 3.098], [3.067, 1.956, 7.487], [3.997, 4.478, 8.054], [10.455, 6.83, 5.095], [2.932, 6.914, 8.076], [1.333, 1.73, 4.179], [5.33, 9.668, 3.617], [0.057, 1.442, 0.256], [4.543, 7.759, 5.227], [3.178, 5.399, 10.238], [2.824, 9.122, 3.755], [10.397, 0.226, 2.62], [8.273, 1.454, 6.866], [1.729, 5.812, 1.713], [2.22, 8.374, 6.104], [2.866, 10.509, 0.208], [9.421, 2.333, 3.951], [3.876, 0.191, 5.546], [8.71, 4.777, 4.697], [7.264, 8.371, 10.024], [7.1, 8.803, 5.293], [0.028, 5.275, 7.261], [3.694, 2.709, 5.128], [0.366, 4.904, 3.575], [8.926, 6.587, 2.859]], "Si": [[1.909, 6.185, 0.199], [10.181, 0.121, 0.994], [0.246, 4.66, 8.751], [7.762, 8.41, 6.709], [9.751, 5.817, 4.027], [10.458, 1.11, 3.979], [7.062, 2.47, 6.678], [7.379, 6.887, 2.393], [6.712, 7.219, 9.067], [7.285, 9.456, 0.612], [10.179, 6.723, 6.688], [6.703, 4.049, 1.339], [3.104, 3.227, 8.562], [1.92, 8.115, 7.65], [8.205, 3.367, 4.053], [1.883, 5.242, 3.186], [5.842, 8.31, 4.421], [9.468, 0.356, 6.787], [2.763, 2.385, 3.842], [3.891, 10.34, 3.977], [7.899, 4.322, 9.11], [3.898, 5.904, 8.879], [1.986, 9.243, 10.451], [2.978, 7.832, 4.785], [4.114, 1.633, 6.267]], "Y": [[1.386, 1.129, 9.274], [4.545, 1.326, 0.824]]}}, "structure_relaxed_by_dft": {"cubic_cell_side_angstrom": 10.633, "positions_angstrom": {"O": [[10.611, 0.736, 7.833], [10.096, 0.199, 5.294], [0.463, 9.677, 0.208], [8.647, 10.315, 0.661], [6.8, 5.707, 1.421], [2.08, 9.3, 8.746], [6.392, 6.978, 3.634], [8.607, 7.051, 6.726], [0.656, 5.796, 9.863], [3.322, 2.41, 9.919], [8.712, 9.61, 7.194], [5.362, 3.224, 1.428], [5.603, 1.818, 6.863], [2.557, 6.392, 4.107], [9.505, 3.977, 9.139], [2.267, 7.764, 0.233], [7.408, 8.385, 1.873], [0.342, 7.787, 7.609], [1.448, 3.563, 8.636], [7.699, 3.573, 2.536], [3.597, 1.077, 3.063], [6.526, 8.017, 7.668], [7.305, 3.718, 10.458], [7.045, 2.937, 5.09], [7.713, 5.939, 9.06], [7.241, 3.666, 7.768], [5.238, 6.604, 9.332], [6.04, 10.441, 0.65], [2.675, 3.788, 3.055], [3.083, 1.979, 7.46], [4.001, 4.46, 8.106], [10.45, 6.82, 5.076], [2.863, 6.845, 8.126], [1.324, 1.729, 4.138], [5.34, 9.657, 3.601], [10.594, 1.545, 0.392], [4.569, 7.747, 5.179], [3.191, 5.407, 10.299], [2.829, 9.128, 3.775], [10.388, 0.156, 2.647], [8.282, 1.47, 6.825], [1.674, 5.801, 1.709], [2.266, 8.309, 6.11], [2.877, 10.517, 0.203], [9.39, 2.279, 3.939], [3.915, 0.213, 5.538], [8.743, 4.745, 4.702], [7.23, 8.365, 10.043], [7.092, 8.834, 5.304], [0.015, 5.309, 7.258], [3.699, 2.719, 5.097], [0.394, 4.858, 3.609], [8.96, 6.523, 2.833]], "Si": [[1.896, 6.195, 0.203], [10.14, 0.152, 1.026], [0.247, 4.689, 8.736], [7.754, 8.427, 6.714], [9.77, 5.781, 4.022], [10.451, 1.074, 3.984], [7.075, 2.495, 6.653], [7.419, 6.862, 2.383], [6.71, 7.217, 9.066], [7.283, 9.44, 0.638], [10.175, 6.748, 6.672], [6.717, 4.049, 1.32], [3.084, 3.206, 8.565], [1.923, 8.088, 7.66], [8.206, 3.358, 4.04], [1.893, 5.219, 3.169], [5.878, 8.302, 4.395], [9.471, 0.362, 6.804], [2.763, 2.373, 3.825], [3.91, 10.331, 3.983], [7.913, 4.324, 9.1], [3.89, 5.882, 8.92], [1.984, 9.266, 10.425], [3.003, 7.816, 4.766], [4.126, 1.664, 6.252]], "Y": [[1.244, 1.186, 9.414], [4.555, 1.312, 0.799]]}}, "run_times": ["a learned potential's quench at 7 K/ps in LAMMPS, 4 melts to a run, 4 runs (398 to 400 atoms): 2,809 to 2,851 s each on 4 vCPUs (AMD EPYC).", "a learned potential's quench of 6 small cells in LAMMPS (80 atoms): 193 s on 4 vCPUs (AMD EPYC).", "r²SCAN relaxation, 6 runs (80 to 82 atoms): 25 to 94 s each on 16 vCPUs (AMD EPYC, Intel Xeon).", "r²SCAN single point, 6 runs (80 to 82 atoms): 5 to 9 s each on 16 vCPUs (AMD EPYC).", "HSE06 single point, 6 runs (80 to 82 atoms): 9 to 33 s each on 16 vCPUs (AMD EPYC, Intel Xeon)."]}